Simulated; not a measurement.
{"series": "Reactions with (CH3)3CNH2 in the gas: protolysis, by its H–(CH3)3CNH, at a precursor's I", "what_changes": "the precursor, which may be a fragment of one or the product of its earlier exchanges, and may never have been made", "about": "These values are gathered from the members' own records, and the series may have further members that aren't given here. A pair of members is compared in the methods that have both. The methods disagree on it if two put it in opposite orders, each by more than any stated margin, and it's otherwise too close to tell if one is within that margin. Signs are counted likewise. A percentage is null where the mean size is within the margin. Agreement between methods doesn't show that they're right.", "quantities": [{"quantity": "the reaction's enthalpy at 298 K, in kJ/mol", "methods_and_checks": ["Single points in def2-TZVPD in PySCF, on ωB97X-D3(BJ) structures (or in a few cases ωB97X-V's) that the learned potential OrbMol-v2 proposed, with harmonic thermal terms. Each is one reaction of free molecules in the gas, which was listed by rule, and the pair may react faster in another way. Against measurements on small molecules, ωB97M-V missed three of our five marks. Its reaction enthalpies are off by 7 kJ/mol on average (8%) in 27 cases with no transition metal, which passed, and by 20 (24%) in 14 with one, which missed. Its 16 rates of abstraction are off threefold on average, which passed. Its 12 other rates are off twentyfold, and their changes between like cases by 106%, which missed. The worst are its only two of transition metals: Ti(NMe2)4 with NH3 is ten million times too slow, for no known reason, and Fe(CO)4 with H2, which changes spin, 20,000 times too fast. Its 20 activation energies are off by 7 kJ/mol (42%), which missed. In that order CCSD(T), which lacks that Ti case, is off by 6%, 16%, elevenfold, eightfold and 21%. Four more cases have no calculated rate. Nearly all the rates are of silanes and germanes, and none is of Mo, W, Ru, Rh or Ir, nor of an exchange between centres, a silylation, an addition to an oxo or a transfer of O."], "members": [{"member": "CuI + (CH3)3CNH2 → Cu((CH3)3CNH) + HI", "note": "Its own record has doubts.", "ωB97M-V": 181.7, "PW6B95-D3(BJ)": 181.2, "PBE0-D3(BJ)": 181.3, "r²SCAN-D4": 160.4}, {"member": "HfI4 + (CH3)3CNH2 → Hf((CH3)3CNH)I3 + HI", "ωB97M-V": 36.9, "PW6B95-D3(BJ)": 47.3, "PBE0-D3(BJ)": 46.5, "r²SCAN-D4": 45.4}, {"member": "MoI4 + (CH3)3CNH2 → Mo((CH3)3CNH)I3 + HI (MoI4 as a triplet) (Mo((CH3)3CNH)I3 as a triplet)", "ωB97M-V": 9.0, "PW6B95-D3(BJ)": 27.3, "PBE0-D3(BJ)": 22.1, "r²SCAN-D4": 26.0}, {"member": "MoO2I2 + (CH3)3CNH2 → MoO2((CH3)3CNH)I + HI", "ωB97M-V": 10.7, "PW6B95-D3(BJ)": 19.7, "PBE0-D3(BJ)": 18.0, "r²SCAN-D4": 18.1}, {"member": "NbI5 + (CH3)3CNH2 → Nb((CH3)3CNH)I4 + HI", "note": "Its own record has doubts.", "ωB97M-V": -13.3, "PW6B95-D3(BJ)": 8.0, "PBE0-D3(BJ)": 4.7, "r²SCAN-D4": 6.3}, {"member": "SiH2I2 + (CH3)3CNH2 → SiH2INHC(CH3)3 + HI", "ωB97M-V": 5.3, "PW6B95-D3(BJ)": 9.6, "PBE0-D3(BJ)": 13.6, "r²SCAN-D4": 10.3}, {"member": "TaI5 + (CH3)3CNH2 → Ta((CH3)3CNH)I4 + HI", "ωB97M-V": -10.1, "PW6B95-D3(BJ)": 7.4, "PBE0-D3(BJ)": 4.8, "r²SCAN-D4": 4.9}, {"member": "TiI4 + (CH3)3CNH2 → Ti((CH3)3CNH)I3 + HI", "note": "Its own record has doubts.", "ωB97M-V": 17.0, "PBE0-D3(BJ)": 30.0, "r²SCAN-D4": 33.8}], "agreement": {"margin": 4.0, "all methods": {"on_each_member's_sign": {"agree": 6, "disagree": 2}, "on_each_pair's_order": {"agree": 23, "disagree": 0, "too_close_to_tell": 5}}, "PBE0-D3(BJ) against ωB97M-V": {"on_each_member's_sign": {"agree": 6, "disagree": 2}, "on_each_pair's_order": {"agree": 25, "disagree": 0, "too_close_to_tell": 3}, "mean_difference": 10.5, "mean_absolute_difference_as_percent_of_the_mean_size": 29.8, "mean_absolute_difference_in_changes_between_members_as_percent_of_their_mean_size": 11.3}, "r²SCAN-D4 against ωB97M-V": {"on_each_member's_sign": {"agree": 6, "disagree": 2}, "on_each_pair's_order": {"agree": 24, "disagree": 0, "too_close_to_tell": 4}, "mean_difference": 8.5, "mean_absolute_difference_as_percent_of_the_mean_size": 38.9, "mean_absolute_difference_in_changes_between_members_as_percent_of_their_mean_size": 23.3}, "PW6B95-D3(BJ) against ωB97M-V": {"on_each_member's_sign": {"agree": 5, "disagree": 2}, "on_each_pair's_order": {"agree": 16, "disagree": 0, "too_close_to_tell": 5}, "mean_difference": 11.5, "mean_absolute_difference_as_percent_of_the_mean_size": 30.4, "mean_absolute_difference_in_changes_between_members_as_percent_of_their_mean_size": 14.9}}}, {"quantity": "the enthalpy of the fastest path's highest saddle over the free reactants at 298 K, in kJ/mol", "methods_and_checks": ["Single points in def2-TZVPD in PySCF, on ωB97X-D3(BJ) structures (or in a few cases ωB97X-V's) that the learned potential OrbMol-v2 proposed, with harmonic thermal terms. Each is one reaction of free molecules in the gas, which was listed by rule, and the pair may react faster in another way. Against measurements on small molecules, ωB97M-V missed three of our five marks. Its reaction enthalpies are off by 7 kJ/mol on average (8%) in 27 cases with no transition metal, which passed, and by 20 (24%) in 14 with one, which missed. Its 16 rates of abstraction are off threefold on average, which passed. Its 12 other rates are off twentyfold, and their changes between like cases by 106%, which missed. The worst are its only two of transition metals: Ti(NMe2)4 with NH3 is ten million times too slow, for no known reason, and Fe(CO)4 with H2, which changes spin, 20,000 times too fast. Its 20 activation energies are off by 7 kJ/mol (42%), which missed. In that order CCSD(T), which lacks that Ti case, is off by 6%, 16%, elevenfold, eightfold and 21%. Four more cases have no calculated rate. Nearly all the rates are of silanes and germanes, and none is of Mo, W, Ru, Rh or Ir, nor of an exchange between centres, a silylation, an addition to an oxo or a transfer of O."], "members": [{"member": "HfI4 + (CH3)3CNH2 → Hf((CH3)3CNH)I3 + HI", "ωB97M-V": 48.3, "PW6B95-D3(BJ)": 48.0, "PBE0-D3(BJ)": 45.1, "r²SCAN-D4": 48.4}, {"member": "MoI4 + (CH3)3CNH2 → Mo((CH3)3CNH)I3 + HI (MoI4 as a triplet) (Mo((CH3)3CNH)I3 as a triplet)", "ωB97M-V": 42.8, "PW6B95-D3(BJ)": 45.9, "PBE0-D3(BJ)": 30.9, "r²SCAN-D4": 33.8}, {"member": "MoO2I2 + (CH3)3CNH2 → MoO2((CH3)3CNH)I + HI", "ωB97M-V": 37.1, "PW6B95-D3(BJ)": 37.5, "PBE0-D3(BJ)": 23.2, "r²SCAN-D4": 22.9}, {"member": "NbI5 + (CH3)3CNH2 → Nb((CH3)3CNH)I4 + HI", "note": "Its own record has doubts.", "ωB97M-V": 24.8, "PW6B95-D3(BJ)": 27.9, "PBE0-D3(BJ)": 16.4, "r²SCAN-D4": 16.8}, {"member": "SiH2I2 + (CH3)3CNH2 → SiH2INHC(CH3)3 + HI", "ωB97M-V": -1.5, "PW6B95-D3(BJ)": 0.2, "PBE0-D3(BJ)": -10.6, "r²SCAN-D4": -13.8}, {"member": "TaI5 + (CH3)3CNH2 → Ta((CH3)3CNH)I4 + HI", "ωB97M-V": 34.1, "PW6B95-D3(BJ)": 33.3, "PBE0-D3(BJ)": 31.3, "r²SCAN-D4": 37.3}, {"member": "TiI4 + (CH3)3CNH2 → Ti((CH3)3CNH)I3 + HI", "note": "Its own record has doubts.", "ωB97M-V": 44.8, "PBE0-D3(BJ)": 32.9, "r²SCAN-D4": 35.2}], "agreement": {"margin": 4.0, "all methods": {"on_each_member's_sign": {"agree": 6, "disagree": 0, "too_close_to_tell": 1}, "on_each_pair's_order": {"agree": 15, "disagree": 1, "too_close_to_tell": 5}}, "PBE0-D3(BJ) against ωB97M-V": {"on_each_member's_sign": {"agree": 6, "disagree": 0, "too_close_to_tell": 1}, "on_each_pair's_order": {"agree": 16, "disagree": 0, "too_close_to_tell": 5}, "mean_difference": -8.74, "mean_absolute_difference_as_percent_of_the_mean_size": 26.2, "mean_absolute_difference_in_changes_between_members_as_percent_of_their_mean_size": 27.4}, "r²SCAN-D4 against ωB97M-V": {"on_each_member's_sign": {"agree": 6, "disagree": 0, "too_close_to_tell": 1}, "on_each_pair's_order": {"agree": 16, "disagree": 0, "too_close_to_tell": 5}, "mean_difference": -7.11, "mean_absolute_difference_as_percent_of_the_mean_size": 24.2, "mean_absolute_difference_in_changes_between_members_as_percent_of_their_mean_size": 39.7}, "PW6B95-D3(BJ) against ωB97M-V": {"on_each_member's_sign": {"agree": 5, "disagree": 0, "too_close_to_tell": 1}, "on_each_pair's_order": {"agree": 13, "disagree": 0, "too_close_to_tell": 2}, "mean_difference": 1.2, "mean_absolute_difference_as_percent_of_the_mean_size": 5.0, "mean_absolute_difference_in_changes_between_members_as_percent_of_their_mean_size": 10.1}}}]}